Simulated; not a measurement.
{"formula": "CsLa2Ag3S5", "space_group": "Cmcm", "property": "band gap", "method": {"name": "HSE06, without phonons or spin–orbit coupling, but for the values that name the coupling", "program": "dft", "known_error": "In our tests on 80 compounds of Cu or Ag, HSE06 missed the measured gap by 0.35 eV on average, and was usually too narrow."}, "structure": {"cell": {"a": 4.275, "b": 14.834, "c": 17.516}, "sites": [["Cs", "4c", 0, 0.0678, 0.25], ["Ag", "4c", 0, 0.3488, 0.25], ["Ag", "8f", 0, 0.417, 0.5429], ["La", "8f", 0, 0.1904, 0.5954], ["S", "4c", 0, 0.7552, 0.25], ["S", "8f", 0, 0.1757, 0.0687], ["S", "8f", 0, 0.4354, 0.1174]], "relaxed_in": "r²SCAN+rVV10", "starting_structure": "a guess, made by putting other elements into another crystal's structure, and relaxing or resizing it with learned potentials"}, "values": {"band_gap_eV": 2.7, "gap_type": "direct", "valence_top_at": "Γ", "conduction_bottom_at": "Γ", "least_direct_gap_eV": 2.7, "band_gap_with_spin_orbit_eV": 2.69}, "ground_state": {"method": "r²SCAN+rVV10", "program": "dft", "energy_above_hull_meV_per_atom": 0, "band_gap_eV": 2.07, "magnetic_order": "none"}, "notes_on_the_results": {"notes": ["The gap with spin–orbit coupling is HSE06's, less the 0.01 eV that the coupling takes from the gap in r²SCAN on this structure."]}, "run_times": {"this_property": ["HSE06 single point with band energies (22 atoms, 20 k-points, bands at 4 k-points): 50 s on 32 vCPUs (Intel Xeon).", "r²SCAN single point (22 atoms, 20 k-points): 25 s on 4 vCPUs (Intel Xeon).", "r²SCAN single point (22 atoms, 80 k-points): 20 s on 16 vCPUs (Intel Xeon).", "r²SCAN single point with band energies (22 atoms, 20 k-points, bands at 38 k-points): 16 s on 16 vCPUs (Intel Xeon).", "r²SCAN single point with band energies (22 atoms, 20 k-points, bands at 8 k-points): 22 s on 4 vCPUs (Intel Xeon).", "r²SCAN+SOC single point with band energies (22 atoms, 20 k-points, with a search for the band edges over many further k-points): 1.7 min on 16 vCPUs (Intel Xeon).", "Together these used 67 vCPU-minutes.", "Of these, the runs added for a study of the band edges with spin–orbit coupling (methods run: r²SCAN, r²SCAN+SOC) used 40 vCPU-minutes.", "A calculation may also rest on runs that weren't added for it."]}}